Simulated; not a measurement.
{"formula": "ScNi2Sb2", "space_group": "P4/nmm", "property": "plasma frequency and Fermi velocity", "method": {"name": "r²SCAN", "program": "The DFT code and BoltzTraP2 26.3.1", "known_error": "In our tests on 28 metals, its plasma frequencies missed the measured ones by 13% in the median and were mostly too high, most of all in the magnets Fe and FeSn, at 1.7 and 2.6 times the measured."}, "notes": ["BoltzTraP2 interpolated the bands from 1768 irreducible k-points. The sums over the Fermi surface are at 300 K, without spin–orbit coupling. The plasma frequency is Drude's, unscreened. All electrons are taken to have one mean free path λ, which isn't calculated. Correlations that make electrons heavier are left out."], "caution": "The crystal's structure or ground state is in some doubt; see the notes after the results.", "values": {"plasma_frequency_eV": 3.18, "rms_fermi_velocity_1e5_m_per_s": 3.78, "resistivity_times_mean_free_path_1e-16_ohm_m2": 20.2, "lowest_plasma_frequency_eV": 2.97, "highest_plasma_frequency_eV": 3.29, "resistivity_times_mean_free_path_along_best_axis_1e-16_ohm_m2": 17.7, "resistivity_times_mean_free_path_along_worst_axis_1e-16_ohm_m2": 27.9}, "structure": {"origin_choice": 2, "cell": {"a": 4.243, "c": 10.39}, "sites": [["Sc", "2c", 0.25, 0.25, 0.1975], ["Ni", "2a", 0.75, 0.25, 0], ["Ni", "2c", 0.25, 0.25, 0.6339], ["Sb", "2b", 0.75, 0.25, 0.5], ["Sb", "2c", 0.25, 0.25, 0.8679]], "relaxed_in": "r²SCAN", "starting_structure": "a guess, made by putting other elements into a known structure and scaling its cell"}, "ground_state": {"method": "r²SCAN", "program": "dft", "energy_above_hull_meV_per_atom": 281, "magnetic_order": "none"}, "notes_on_the_results": {"notes": ["The plasma frequency is 3.29 eV in the ab plane and 2.97 along c, with a root mean square of 3.18.", "The resistivity times λ is 17.7 × 10⁻¹⁶ Ω m² in the ab plane and 27.9 along c, with a harmonic mean of 20.2.", "The remaining notes are on the crystal's structure and ground state.", "The crystal's relaxation moved far from the starting structure."]}, "run_times": {"this_property": ["r²SCAN single point with band energies (10 atoms, 256 k-points, bands at 50 k-points): 15 s on 4 vCPUs (AMD EPYC).", "r²SCAN single point with band energies, 9 runs (10 atoms, 256 k-points): from 15 s (bands at 126 k-points) to 53 s (bands at 884 k-points) on 16 vCPUs, summing to 4.4 min.", "BoltzTraP2, band interpolation and Boltzmann transport, 5 runs (10 atoms): from 3 s (5 bands, 50 irreducible k-points) to 30 s (6 bands, 1,768 irreducible k-points) on 4 vCPUs (AMD EPYC), summing to 52 s.", "Together these used 75 vCPU-minutes."]}}